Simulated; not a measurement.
{"title": "On GaN(0001), with three F for every four top Ga atoms, one Ga atom takes 2 I in exchange for the surface's halide", "sort": "ligand exchange", "series": [{"series": "On fluorides and fluorinated surfaces, a metal atom takes 2 I in exchange for the surface's halide", "what_changes": "the surface", "here": "GaN(0001), with three F for every four top Ga atoms"}, {"series": "On GaN(0001), with three F for every four top Ga atoms, one Ga atom takes 2 of an anionic ligand in exchange for the surface's halide", "what_changes": "the ligand", "here": "I"}, {"series": "On GaN(0001), with three F for every four top Ga atoms, one Ga atom takes one I after another", "what_changes": "their number", "here": 2}], "method": "The structures were to be converged with r²SCAN+rVV10 on a slab, in the DFT code, after any search for them with a learned potential.", "no_result": "DFT gave no minimum for the Ga atom with 2 I on it. As it relaxed the proposed forms, a ligand was no longer bonded to the reacting atom.", "run_times": ["r²SCAN+rVV10 relaxation, with the learned potential PET-MAD choosing the steps, 9 runs (152 atoms): 86 to 282 s each on 16 vCPUs (AMD EPYC, Intel Xeon).", "r²SCAN+rVV10 single point, with a search for lower electronic states, 9 runs (152 atoms): 97 to 243 s each on 16 vCPUs (AMD EPYC, Intel Xeon, Intel Xeon 6975P-C).", "search for low forms with the learned potential PET-MAD and D3(BJ), 4 runs (152 atoms): 1,522 to 3,338 s each on 16 vCPUs (AMD EPYC, Intel Xeon).", "rev-vdW-DF2 single point, with a search for lower electronic states, 2 runs (152 atoms): 170 to 172 s each on 16 vCPUs (Intel Xeon).", "RPBE single point, with a search for lower electronic states, 2 runs (152 atoms): 125 to 164 s each on 16 vCPUs (Intel Xeon).", "HSE06-D3(BJ) single point, with a search for lower electronic states (152 atoms): 371 s on 16 vCPUs (AMD EPYC).", "ωB97M-V single point, with a search for lower electronic states (152 atoms): 1,435 s on 16 vCPUs (Intel Xeon).", "HSE06-D3(BJ) single point, with a search for lower electronic states (152 atoms): 21 s on one H100.", "ωB97M-V single point, with a search for lower electronic states (152 atoms): 43 s on one H100.", "search for a molecule's low forms with the learned potential OrbMol-v2, 4 runs (2 to 5 atoms): 9 to 16 s each on 8 vCPUs (AMD EPYC).", "r²SCAN+rVV10 relaxation of a molecule in the DFT code, with the learned potential OrbMol-v2 choosing the steps, 4 runs (2 to 5 atoms): 12 to 18 s each on 16 vCPUs (AMD EPYC).", "r²SCAN+rVV10 single point of a molecule in the DFT code, with a search for lower electronic states, 4 runs (2 to 5 atoms): 32 to 56 s each on 8 vCPUs (AMD EPYC).", "rev-vdW-DF2 single point of a molecule in the DFT code, with a search for lower electronic states, 4 runs (2 to 5 atoms): 18 to 25 s each on 8 vCPUs (AMD EPYC).", "RPBE single point of a molecule in the DFT code, with a search for lower electronic states, 4 runs (2 to 5 atoms): 9 to 13 s each on 8 vCPUs (AMD EPYC).", "HSE06-D3(BJ) single point of a molecule in the DFT code, with a search for lower electronic states, 2 runs (2 atoms): 19 to 23 s each on 8 vCPUs (AMD EPYC).", "ωB97M-V single point of a molecule in the DFT code, with a search for lower electronic states, 2 runs (2 atoms): 66 to 90 s each on 8 vCPUs (AMD EPYC).", "HSE06-D3(BJ) single point of a molecule in the DFT code, with a search for lower electronic states, 2 runs (5 atoms): 11 to 17 s each on one H200.", "ωB97M-V single point of a molecule in the DFT code, with a search for lower electronic states, 2 runs (5 atoms): 18 to 20 s each on one H200."]}